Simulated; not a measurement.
{"material": "amorphous As₂₉Ge₁₂S₃₈.₉Se₂₀.₁", "family": "chalcogenide glasses", "design": {"Ge": 12, "As": 29, "Sb": 0, "Si": 0, "Ga": 0, "chalcogens": {"S": 66, "Se": 34}}, "nominal_atomic_percent": {"As": 29, "Ge": 12, "S": 38.94, "Se": 20.06}, "method": "One small cell of this glass, which a learned potential quenched from the melt. r²SCAN-D3 in the DFT code relaxed the atoms without spin, in a cell whose volume the potential had set, and HSE06 was run on the result. A gap lies between a cell's highest filled and lowest empty levels at Γ. The gap without tail states leaves about four orbitals per hundred atoms out of each band. The formation energy is from the elements' crystals, with no correction. The quench is many orders of magnitude faster than any real melt's, and the glass has no hydrogen or pores, so a deposited film may be denser or lighter. This composition may crystallise or unmix when it is really melted. In tests r²SCAN-D3 lowered the potential's resting cells by 20 to 75 meV/atom, so the potential's structures are approximate.", "check_against_measurements": "None of these values has been checked against measurements.", "atoms_in_the_cell": {"As": 22, "Ge": 9, "S": 30, "Se": 16}, "shows_crystalline_order": false, "formation_energy_ev_per_atom": -0.11, "r2scan_gap_ev": 0.257, "r2scan_gap_without_tail_states_ev": 1.449, "hse06_gap_ev": 0.629, "hse06_gap_without_tail_states_ev": 1.957, "relaxation": {"converged": true, "steps": 17, "energy_change_ev": -1.52, "largest_force_left_ev_per_angstrom": 0.053}, "structure_from_the_learned_potential": {"cubic_cell_side_angstrom": 13.115, "positions_angstrom": {"As": [[4.452, 5.011, 7.901], [3.637, 1.652, 8.152], [10.378, 5.761, 12.711], [2.305, 10.322, 10.39], [12.499, 11.6, 9.704], [9.569, 11.142, 7.506], [10.404, 8.868, 1.034], [10.009, 3.766, 9.742], [11.995, 12.018, 7.315], [7.59, 7.549, 2.823], [4.944, 5.014, 3.06], [1.654, 12.71, 9.947], [2.075, 9.901, 3.864], [2.737, 8.785, 0.35], [8.106, 1.503, 4.439], [12.162, 6.58, 8.28], [4.223, 8.135, 5.867], [6.444, 12.561, 7.864], [11.052, 1.915, 5.412], [12.016, 5.965, 1.77], [12.801, 6.085, 5.133], [7.044, 1.185, 0.926]], "Ge": [[3.572, 2.388, 4.724], [8.726, 7.961, 8.61], [3.557, 1.738, 1.106], [2.361, 5.502, 0.959], [6.845, 5.364, 9.707], [1.798, 12.988, 3.298], [6.149, 9.55, 6.625], [6.344, 8.804, 0.262], [8.575, 11.735, 0.288]], "S": [[11.985, 7.806, 6.377], [6.73, 4.831, 7.549], [1.495, 0.864, 1.312], [9.918, 0.116, 4.602], [3.664, 6.722, 2.323], [3.489, 4.613, 4.788], [7.645, 10.147, 12.126], [2.597, 9.705, 6.085], [4.528, 8.676, 12.075], [0.348, 11.38, 3.862], [4.814, 1.739, 2.984], [6.134, 9.285, 2.434], [9.102, 2.922, 5.93], [8.462, 0.585, 12.346], [4.037, 7.288, 7.948], [4.715, 4.883, 10.16], [9.936, 6.008, 8.589], [7.182, 7.53, 10.162], [1.536, 10.482, 12.51], [9.946, 9.723, 9.233], [8.574, 12.781, 8.689], [8.152, 4.061, 10.983], [0.395, 9.608, 9.394], [1.545, 1.495, 4.823], [1.669, 6.984, 12.543], [0.684, 4.55, 2.095], [4.914, 1.586, 6.291], [6.461, 6.169, 4.249], [2.507, 12.756, 7.868], [7.404, 12.356, 2.082]], "Se": [[12.642, 4.583, 7.016], [6.579, 11.466, 5.372], [11.741, 4.397, 11.3], [3.712, 11.603, 3.288], [10.856, 5.44, 3.807], [11.738, 1.229, 7.653], [3.626, 3.796, 13.008], [12.514, 8.295, 2.117], [4.823, 0.301, 12.894], [8.567, 2.711, 2.421], [10.842, 11.202, 0.698], [10.889, 7.97, 11.947], [8.003, 8.066, 6.377], [5.884, 10.415, 8.818], [7.241, 6.62, 0.612], [5.442, 0.978, 9.573]]}}, "structure_relaxed_by_dft": {"cubic_cell_side_angstrom": 13.115, "positions_angstrom": {"As": [[4.252, 5.359, 8.169], [3.976, 1.741, 8.371], [10.355, 5.908, 12.523], [2.428, 10.812, 10.734], [12.618, 11.752, 9.787], [9.812, 11.263, 7.312], [10.317, 8.872, 1.039], [10.163, 4.066, 9.415], [12.21, 12.179, 7.398], [7.455, 7.174, 2.969], [4.685, 4.676, 2.99], [1.587, 0.002, 10.285], [1.923, 9.59, 3.99], [2.722, 8.727, 0.418], [8.523, 1.337, 4.348], [12.019, 6.963, 8.031], [4.082, 8.249, 6.136], [6.761, 12.686, 7.89], [11.345, 2.181, 5.561], [11.874, 5.942, 1.727], [12.769, 6.373, 4.907], [7.11, 1.28, 0.875]], "Ge": [[3.448, 1.99, 4.755], [8.682, 8.033, 8.38], [3.189, 1.315, 1.017], [2.284, 5.386, 0.799], [6.848, 5.418, 9.66], [1.585, 12.655, 3.331], [5.991, 9.814, 6.578], [6.3, 8.699, 0.456], [8.536, 11.724, 0.424]], "S": [[11.77, 8.05, 6.084], [6.444, 4.95, 7.552], [1.07, 0.789, 1.556], [10.592, 0.291, 4.559], [3.532, 6.493, 2.298], [3.211, 4.219, 4.684], [7.884, 9.88, 12.445], [2.349, 9.704, 6.224], [4.571, 9.029, 12.229], [0.146, 11.023, 3.859], [4.5, 1.304, 2.91], [6.199, 9.103, 2.623], [9.198, 2.94, 5.834], [8.514, 0.463, 12.344], [4.051, 7.63, 8.308], [4.784, 5.136, 10.397], [9.848, 5.991, 7.975], [7.397, 7.536, 10.119], [1.443, 10.389, 12.748], [10.246, 9.521, 8.894], [8.922, 12.797, 8.654], [8.329, 4.077, 10.723], [0.785, 9.923, 9.404], [1.514, 0.942, 5.09], [1.756, 6.915, 12.406], [0.457, 4.553, 1.898], [4.918, 1.374, 6.298], [6.186, 5.833, 4.257], [2.7, 12.949, 8.316], [7.216, 12.432, 2.053]], "Se": [[13.046, 5.055, 6.926], [6.612, 11.436, 5.146], [11.847, 4.751, 11.0], [3.464, 11.266, 3.122], [10.821, 5.34, 3.779], [11.922, 1.387, 7.812], [3.297, 3.463, 12.988], [12.48, 8.236, 2.104], [4.314, 0.059, 12.649], [8.658, 2.634, 2.305], [10.812, 11.179, 0.948], [11.085, 8.048, 11.982], [7.829, 8.199, 6.252], [6.033, 10.564, 8.839], [7.14, 6.461, 0.635], [5.951, 1.186, 9.584]]}}, "run_times": ["a learned potential's quench at 0.5 K/ps in LAMMPS, 4 melts to a run, 4 runs (399 to 401 atoms): 5,094 to 5,862 s each on 4 vCPUs (AMD EPYC).", "a learned potential's quench of 6 small cells in LAMMPS (82 atoms): 214 s on 4 vCPUs (AMD EPYC).", "r²SCAN-D3 relaxation, 6 runs (77 to 83 atoms): 90 to 274 s each on 16 vCPUs (AMD EPYC, Intel Xeon).", "r²SCAN-D3 single point, 6 runs (77 to 83 atoms): 8 to 18 s each on 16 vCPUs (AMD EPYC, Intel Xeon).", "HSE06 single point, 6 runs (77 to 83 atoms): 21 to 28 s each on 16 vCPUs (AMD EPYC)."]}